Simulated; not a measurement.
{"formula": "Pa2AsON", "space_group": "P3m1", "property": "Bader charges", "method": {"name": "r²SCAN, with Bader's analysis of the density", "program": "our DFT code", "known_error": "In our tests on over 100 crystals, our DFT code's and VASP's mean charges of an element differed by 0.01 e in the median, and by about 0.3 e at most, in perchlorates, where our DFT code's match a calculation with all the electrons."}, "notes": ["A Bader charge is not an oxidation state: in a salt it's usually smaller, and in an alloy it also counts how the atoms share the space.", "Our own script averages the atoms' charges, and gives any maximum of the density on a bond between two like atoms of a non-metal or metalloid to those atoms.", "Electrons between the atoms, as in an electride, count as an atom's unless the density has a maximum there.", "The values leave out spin–orbit coupling.", "The remaining notes are on the crystal's structure and ground state.", "Few compounds of Pa have been made, so a missing competing phase is likelier than usual.", "DFT can miss strong correlation in the 5f bands of protactinium, so the real states at the Fermi level may be quite different."], "caution": "The crystal's structure or ground state is in some doubt; see the notes after the results.", "values": {"mean_charges_e": {"Pa": 2.23, "As": -1.49, "O": -1.33, "N": -1.65}, "mean_basin_volumes_Å3": {"Pa": 18.9, "As": 26.7, "O": 11.3, "N": 13.4}}, "structure": {"cell": {"a": 3.893, "c": 6.796}, "sites": [["Pa", "1a", 0, 0, 0], ["Pa", "1b", "1/3", "2/3", 0.4292], ["As", "1c", "2/3", "1/3", 0.7152], ["O", "1a", 0, 0, 0.3423], ["N", "1b", "1/3", "2/3", 0.1002]], "relaxed_in": "r²SCAN", "starting_structure": "a guess, made by putting other elements into another crystal's structure, and relaxing or resizing it with learned potentials"}, "ground_state": {"method": "r²SCAN", "program": "our DFT code", "energy_above_hull_meV_per_atom": 0, "magnetic_order": "ferrimagnetic"}, "notes_on_the_results": {"notes": ["The remaining notes are on the crystal's structure and ground state.", "DFT often gives a metal weak moments that the real one lacks, so this one's may not be real.", "Spin–orbit coupling takes the ground state's density of states at the Fermi level from 0.23 to 0.41 per eV per atom."]}, "run_times": {"this_property": ["Our DFT code, r²SCAN single point with Bader charges (5 atoms, 1,352 k-points, spin-polarised): 3.2 min on 4 vCPUs (Intel Xeon)."]}}